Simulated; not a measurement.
{"series": "Single impacts of Ar on a rearranged form of amorphous Al₂O₃ with F, along the normal, aimed at a point 0.1 Å from the highest atom, which is F", "what_changes": "the impact's energy", "about": "These values are gathered from the members' own records, and the series may have further members that aren't given here. A pair of members is compared in the methods that have both. The methods disagree on it if two put it in opposite orders, each by more than any stated margin, and it's otherwise too close to tell if one is within that margin. Signs are counted likewise. A percentage is null where the mean size is within the margin. Agreement between methods doesn't show that they're right.", "quantities": [{"quantity": "the share of its energy that the projectile takes away, in %", "methods_and_checks": ["Each value is from one trajectory of a neutral atom into a slab at rest, by Born–Oppenheimer dynamics in VASP in the functional that is named. It hasn't been checked against measurements. The periodic cells are small, which can change what leaves and the damage. Such cells were tested against much larger ones with Ar, on a learned potential. Where either cell lost an atom off its top, both lost as many in about 70%. The counts of broken bonds differed by 28% of their mean. Bonds are judged by distance."], "members": [{"member": "15 eV", "note": "In r²SCAN: The Ar is reflected, and keeps 0.31 eV (2.0% of its energy). Nothing else leaves within 452 fs. Once relaxed, atoms of the slab that have moved by over 1 Å: 1 Al and 1 F (the deepest began level with the host's top). The furthest move is 2.74 Å. Bonds between its remaining atoms that are broken: 2 Al–F. New ones: 2 Al–F (1.70 to 1.80 Å). Its own record lists a doubt.", "r²SCAN": 2.0}, {"member": "25 eV", "note": "In r²SCAN: The Ar is reflected, and keeps 1.26 eV (5.0% of its energy). Nothing else leaves within 325 fs. Once relaxed, atoms of the slab that have moved by over 1 Å: 1 Al and 1 F (the deepest began level with the host's top). The furthest move is 3.22 Å. Bonds between its remaining atoms that are broken: 2 Al–F. New ones: 2 Al–F and 1 Al–O (1.76 to 1.98 Å).", "r²SCAN": 5.0}, {"member": "35 eV", "note": "In r²SCAN: The Ar is reflected, and keeps 1.22 eV (3.5% of its energy). Nothing else leaves within 334 fs. Once relaxed, atoms of the slab that have moved by over 1 Å: 1 Al and 1 F (the deepest began level with the host's top). The furthest move is 3.19 Å. Bonds between its remaining atoms that are broken: 2 Al–F. New ones: 2 Al–F and 1 Al–O (1.76 to 1.97 Å).", "r²SCAN": 3.5}, {"member": "50 eV", "note": "In r²SCAN: The Ar is reflected, and keeps 1.06 eV (2.1% of its energy). Nothing else leaves within 402 fs. Once relaxed, atoms of the slab that have moved by over 1 Å: 1 Al and 2 F (the deepest began level with the host's top), of which 1 took a like atom's place. The furthest move is 5.46 Å. Bonds between its remaining atoms that are broken: 3 Al–F and 1 Al–O. New ones: 3 Al–F (1.65 to 1.80 Å).", "r²SCAN": 2.1}]}, {"quantity": "the projectile's greatest depth beneath the host's highest atom, in Å", "methods_and_checks": ["Each value is from one trajectory of a neutral atom into a slab at rest, by Born–Oppenheimer dynamics in VASP in the functional that is named. It hasn't been checked against measurements."], "members": [{"member": "15 eV", "note": "Its own record lists a doubt.", "r²SCAN": -0.76}, {"member": "25 eV", "r²SCAN": -0.31}, {"member": "35 eV", "r²SCAN": 0.05}, {"member": "50 eV", "r²SCAN": 0.85}]}, {"quantity": "the greatest kinetic energy of any of the slab's atoms, in eV", "methods_and_checks": ["Each value is from one trajectory of a neutral atom into a slab at rest, by Born–Oppenheimer dynamics in VASP in the functional that is named. It hasn't been checked against measurements."], "members": [{"member": "15 eV", "note": "Its own record lists a doubt.", "r²SCAN": 8.91}, {"member": "25 eV", "r²SCAN": 15.52}, {"member": "35 eV", "r²SCAN": 22.69}, {"member": "50 eV", "r²SCAN": 33.71}]}, {"quantity": "the potential energy at the step with the greatest force on the projectile, in eV", "methods_and_checks": ["Single points in VASP on structures from one r²SCAN trajectory for each member, counted from the slab at rest and the projectile far away. All the methods share those structures, and what an impact leaves is partly chance, so their agreement doesn't make a jump between members a trend. No such energy has been checked against a measurement."], "members": [{"member": "15 eV", "note": "Its own record lists a doubt.", "r²SCAN": 6.16, "r²SCAN+rVV10": 6.09, "PBEsol": 5.83, "RPBE": 6.45}, {"member": "25 eV", "r²SCAN": 10.06, "r²SCAN+rVV10": 9.98, "PBEsol": 9.56, "RPBE": 10.33}, {"member": "35 eV", "r²SCAN": 13.88, "r²SCAN+rVV10": 13.79, "PBEsol": 13.19, "RPBE": 14.1}, {"member": "50 eV", "r²SCAN": 19.44, "r²SCAN+rVV10": 19.31, "PBEsol": 18.49, "RPBE": 19.6}], "agreement": {"margin": 0.2, "all methods": {"on_each_member's_sign": {"agree": 4, "disagree": 0}, "on_each_pair's_order": {"agree": 6, "disagree": 0}}, "r²SCAN+rVV10 against r²SCAN": {"on_each_member's_sign": {"agree": 4, "disagree": 0}, "on_each_pair's_order": {"agree": 6, "disagree": 0}, "mean_difference": -0.0925, "mean_absolute_difference_as_percent_of_the_mean_size": 0.7, "mean_absolute_difference_in_changes_between_members_as_percent_of_their_mean_size": 0.4}, "PBEsol against r²SCAN": {"on_each_member's_sign": {"agree": 4, "disagree": 0}, "on_each_pair's_order": {"agree": 6, "disagree": 0}, "mean_difference": -0.618, "mean_absolute_difference_as_percent_of_the_mean_size": 5.0, "mean_absolute_difference_in_changes_between_members_as_percent_of_their_mean_size": 4.7}, "RPBE against r²SCAN": {"on_each_member's_sign": {"agree": 4, "disagree": 0}, "on_each_pair's_order": {"agree": 6, "disagree": 0}, "mean_difference": 0.235, "mean_absolute_difference_as_percent_of_the_mean_size": 1.9, "mean_absolute_difference_in_changes_between_members_as_percent_of_their_mean_size": 1.0}}}, {"quantity": "the lasting energy of the relaxed slab and of all that left it, in eV", "methods_and_checks": ["Single points in VASP on structures from one r²SCAN trajectory for each member, counted from the slab at rest and the projectile far away. All the methods share those structures, and what an impact leaves is partly chance, so their agreement doesn't make a jump between members a trend. No such energy has been checked against a measurement. The periodic cells are small, which can change what leaves and the damage. Such cells were tested against much larger ones with Ar, on a learned potential. Where either cell lost an atom off its top, both lost as many in about 70%. The counts of broken bonds differed by 28% of their mean. Bonds are judged by distance."], "members": [{"member": "15 eV", "note": "Its own record lists a doubt.", "r²SCAN": 1.36, "r²SCAN+rVV10": 1.34, "PBEsol": 1.26, "RPBE": 1.25}, {"member": "25 eV", "r²SCAN": 1.61, "r²SCAN+rVV10": 1.59, "PBEsol": 1.41, "RPBE": 1.48}, {"member": "35 eV", "r²SCAN": 1.62, "r²SCAN+rVV10": 1.58, "PBEsol": 1.45, "RPBE": 1.66}, {"member": "50 eV", "r²SCAN": 1.17, "r²SCAN+rVV10": 1.21, "PBEsol": 1.12, "RPBE": 0.84}], "agreement": {"margin": 0.3, "all methods": {"on_each_member's_sign": {"agree": 4, "disagree": 0}, "on_each_pair's_order": {"agree": 1, "disagree": 0, "too_close_to_tell": 5}}, "r²SCAN+rVV10 against r²SCAN": {"on_each_member's_sign": {"agree": 4, "disagree": 0}, "on_each_pair's_order": {"agree": 2, "disagree": 0, "too_close_to_tell": 4}, "mean_difference": -0.01, "mean_absolute_difference_as_percent_of_the_mean_size": 2.1, "mean_absolute_difference_in_changes_between_members_as_percent_of_their_mean_size": null}, "PBEsol against r²SCAN": {"on_each_member's_sign": {"agree": 4, "disagree": 0}, "on_each_pair's_order": {"agree": 1, "disagree": 0, "too_close_to_tell": 5}, "mean_difference": -0.13, "mean_absolute_difference_as_percent_of_the_mean_size": 9.0, "mean_absolute_difference_in_changes_between_members_as_percent_of_their_mean_size": null}, "RPBE against r²SCAN": {"on_each_member's_sign": {"agree": 4, "disagree": 0}, "on_each_pair's_order": {"agree": 2, "disagree": 0, "too_close_to_tell": 4}, "mean_difference": -0.133, "mean_absolute_difference_as_percent_of_the_mean_size": 10.6, "mean_absolute_difference_in_changes_between_members_as_percent_of_their_mean_size": null}}}]}